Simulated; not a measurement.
{"film": "amorphous In–Zn oxide (In:Zn = 1:1)", "defect": "a doubly ionised oxygen vacancy", "series": "Oxygen vacancies in whole cells of amorphous In–Ga–Zn oxides, from film to film", "method": "Plane-wave PAW DFT in our DFT code, at the one k-point (¼, ¼, ¼) and at the film's own fixed lattice. r²SCAN found the structures, with the middle of a smooth cutoff at 330 eV in the searches and then at 540 eV. HSE06, DD-PBE0 and HISS are single points at those structures, at 510 eV. DD-PBE0 has 1/ε∞ = 0.248 of exact exchange, by the film's calculated ε∞, and HISS is a double range-separated hybrid. An even number of electrons was relaxed without spin, and then tested for a lower magnetic state in r²SCAN, but not in the hybrids. \"HSE06, relaxed\" has each structure converged again in HSE06. The search alone was at the k-point (½, ½, ½). A site is named by the metals about its O in the perfect film. A vacancy's site is the O's place that is left over when all O are matched to those by the least movement. The vacancy was relaxed at every O, and again with each near O halfway into it. Further starts came from a learned potential, which relaxed nine hard shakes at every O, and annealed the 16 lowest sites for 16 ps at up to 900 K. The neutral vacancy was relaxed at every O and about the lowest ionised forms, with metals drawn together, but had no anneal of its own, which may raise the level. A neutral form counts only if it keeps its electrons, though one that gives them to the conduction band may lie lower. A minimum or a hop wasn't kept if its atoms that move over 0.5 Å (16 or more, for a neutral form) form a chain across the cell, and so join their own images. A glass can relax for good when it's disturbed. So at low or limiting minima the defect was undone and the film relaxed, and any gain of over 0.05 eV was added back there, and at each minimum that is nearer to that film than to the first. That test can miss a gain, so a low site may still owe some of its depth to one. It can also find a gain that a form hadn't taken, which puts that form too high. A vacancy's O was put back in its own place and in other holes, 24 of them for the lowest sites. Hops between those minima were then tried in rounds, the likeliest to carry the flow first, by nudged elastic bands, and each saddle was converged and relaxed down both sides. It gets the lesser of their gains, and lies no lower than either. A converged elastic band also joins its own ends, at its top, and a low one that failed to was run longer, with twice the images. A band can step over a narrow saddle or a gain, or pass through a minimum or a hop that spans the cell, and so may join its ends too low. A minimum's chain across the cell was counted from the first film. But once the search had ended, up to two refused minima of charge +2 were tested further, if they lay over 0.05 eV under the lowest and had no chain as counted from a film that had relaxed for good. Each was kept if it stayed that low after more tests for a gain, and also after allowing for its change against plain vacancies in a cell four times as large. A gain that those tests found was also added back at any kept minimum that is nearer to its film than to every earlier one. The long-range barrier is the top of the lowest way that was found from a site to its own periodic image, over the cell's lowest site, without the zero-point energy. The diffusivity D is that of one defect in equilibrium on the whole periodic network, as the mean of three axes. The search aims at the lowest way in any direction, so D is often that of one channel, which repeats from cell to cell. Rates are from harmonic transition-state theory with quantum modes and no thermal expansion, times Skodje and Truhlar's tunnelling factor for a parabolic barrier. A prefactor is one saddle's rate divided by exp(−barrier/kT), so it includes the zero-point energy, which the barrier leaves out. Every method's rate has r²SCAN's prefactor, in which any other mode within 15 cm⁻¹ of zero counts as 15. The modes are the whole cell's, at the search's settings. A site's share of the time includes its vibrations' free energy, and a rate from the lowest site counts only for that site's share. Only the sites and saddles that matter most were converged at 540 eV, and have their own hybrids and modes. The rest keep the search's energies, moved as those moved on average, though a hybrid can reorder them by a few tenths of an eV. A linear fit of ours, of the hybrids' energies to interatomic distances, then picked any further minima of charge +2 that a hybrid might put under the lowest, and up to three of those were converged too. One was passed over if it lay in another relaxed film, or if its own or a neighbour's undoing showed a gain in r²SCAN, or by that fit one of over half its depth in a hybrid. No value is the fit's. It also picked saddles to converge, where their assumed heights made a hybrid's way across seem too low or too high. A step's free energy is never taken as lower than that of either end. Where unconverged minima more than halved D in that way, the weightiest were converged too. A missed hop would make D too low, and a missed deeper site too high. A real film also has rarer and deeper sites than one cell, and other defects that trap, so fewer defects should move more slowly there. A formation energy has the Fermi level at the same method's conduction edge, with the atoms at rest, counts O from ½O₂ and H from ½H₂, and has Kumagai and Oba's correction for a charge's images, as the mean over the cell's converged structures at that charge. The level is the Fermi level at which the lowest forms that were found at the two charges tie, wherever they lie in the cell. It's counted from that edge, so one in the gap is negative. D is the vacancy's, as the net flow of O that it carries, and not a tracer's. D at the edge is for the Fermi level at the conduction edge, if the ionised vacancy freely becomes the cell's lowest neutral one, which is assumed not to move. That one's hops would raise it, and a lower neutral form would lower it. It leaves out the charge +1, and the change in vibrations between those two. In, Ga and Zn count as bonded to O within 2.65, 2.35 and 2.5 Å, and to H within 2.45, 2.2 and 2.25. A bond to O is broken or made if it passes that by 0.15 Å on both sides.", "film's_making": "The film is modelled by 7 cubic, periodic and stoichiometric cells of 162 atoms, with no surface and no hydrogen of their own. A learned potential cooled each from a melt, at 10 K/ps from 1,900 to 700 K, at no pressure. 5 more of this film's cells were dropped for beginning to crystallise. r²SCAN relaxed the cells to zero pressure, though a cube keeps a shear stress of about 1 GPa, and aged them: it put a vacancy (neutral, and +2) or a proton at each O, or a hydride beside each metal atom, relaxed, undid that and relaxed again, and kept any form that was over 0.04 eV lower with no O–O or metal–metal bond. A wider search can still find lower ones. A sputtered or ALD film isn't made so, and its structure may differ.", "known_errors": "An ionised vacancy's change fills much of so small a cell, so one cell's figures are rough. In six cells of different compositions, r²SCAN's search went on with more starts at every O, about 65% more hops and a longer anneal at 1,000 K. That found a lower way across in three, by 0.10 to 0.32 eV, and moved the barrier by 0.13 eV (root mean square; 9%) and D at 300 °C by 0.9 of a decade. In 12 cells the lowest site and the two weightiest saddles were converged again in a cell eight times as large, in r²SCAN at the lower cutoff and with no new search. The heights of 19 saddles moved by 0.27 eV (root mean square; 19% of the mean barrier), and by up to 0.8, while 5 didn't converge. None of those cells was of lowered density. A minimum that is nearer to several relaxed films than to the first takes the greatest of their gains, which may be too much. At the search's own sites every method takes r²SCAN's gain, which the lowest has in about a third of the cells. Some of a site's depth in a hybrid may be a gain of the film's that r²SCAN lacks. The remaining tests were of single hops in such films. At the full cutoff and with opposite finite differences, 12 hops' r²SCAN prefactors moved by 0.08 of a decade (root mean square; 20%), but the harmonic approximation itself wasn't tested. At the same structures, 31 r²SCAN barriers differed in VASP by 0.05 eV (root mean square; 6%). Against the RPA at the same structures, 36 barriers of defects with H were on average 12% lower in r²SCAN, and 7 to 8% in HSE06 and DD-PBE0, while HISS's scattered by 12%. For 24 of bare vacancies, the root mean square difference was 5% in HSE06 and DD-PBE0, 10% in r²SCAN and 14% in HISS.", "lab_check": "We found no measured barrier or rate that is known to be this defect's, so these values are unchecked. Models of films' anneals and transistors' drift that were built on like calculations have missed their tests against measurements.", "cell": {"name": "cell 1", "atoms": "In36 Zn36 O90", "side_Å": 12.82, "film's_density_g/cm³": 6.32, "defects_per_cm³": "5e+20"}, "search": "644 relaxations and 630 tried hops gave 474 minima and 280 saddles that were kept. Of those, 6 sites and 18 tops were converged at 540 eV and kept, which in r²SCAN at 300 °C have 99% of the defect's time and 81% of the resistance. The main ones are given.", "lowest_sites": [{"site": "O 136 (Zn4)", "film's_change": {"furthest_move": "O by 1.56 Å", "move_over_0.5_Å": "4 O, 3 In and 5 Zn", "bonds_broken": "5 In–O and 5 Zn–O", "bonds_made": "5 In–O and 5 Zn–O"}, "over_the_lowest_eV": {"r²SCAN": 0.0, "HSE06": 0.01, "DD-PBE0": 0.01, "HISS": 0.04, "HSE06, relaxed": 0.01}, "share_of_the_defect's_time_in_r²SCAN": {"100 °C": "21%", "400 °C": "12%"}, "notes": ["Here or in a minimum beside it the film itself has relaxed for good, for which 0.30 eV, from the search, was added to every method's energy."]}, {"site": "O 136 (Zn4)", "film's_change": {"furthest_move": "O by 1.55 Å", "move_over_0.5_Å": "2 O, 3 In and 4 Zn", "bonds_broken": "4 In–O and 5 Zn–O", "bonds_made": "4 In–O and 5 Zn–O"}, "over_the_lowest_eV": {"r²SCAN": 0.01, "HSE06": 0.0, "DD-PBE0": 0.0, "HISS": 0.01, "HSE06, relaxed": 0.0}, "share_of_the_defect's_time_in_r²SCAN": {"100 °C": "26%", "400 °C": "16%"}, "notes": ["Here or in a minimum beside it the film itself has relaxed for good, for which 0.30 eV, from the search, was added to every method's energy."]}, {"site": "O 136 (Zn4)", "film's_change": {"furthest_move": "O by 1.57 Å", "move_over_0.5_Å": "6 O, 3 In and 5 Zn", "bonds_broken": "7 In–O and 5 Zn–O", "bonds_made": "6 In–O and 6 Zn–O"}, "over_the_lowest_eV": {"r²SCAN": 0.07, "HSE06": 0.13, "DD-PBE0": 0.13, "HISS": 0.26, "HSE06, relaxed": 0.13}, "share_of_the_defect's_time_in_r²SCAN": {"100 °C": "47%", "400 °C": "53%"}, "notes": ["Here or in a minimum beside it the film itself has relaxed for good, for which 0.30 eV, from the search, was added to every method's energy."]}, {"site": "O 129 (In2Zn2)", "film's_change": {"furthest_move": "In by 1.33 Å", "move_over_0.5_Å": "2 In, 4 O and 3 Zn", "bonds_broken": "2 In–O and 1 Zn–O", "bonds_made": "4 In–O and 3 Zn–O"}, "over_the_lowest_eV": {"r²SCAN": 0.14, "HSE06": 0.07, "DD-PBE0": 0.08, "HISS": 0.0, "HSE06, relaxed": 0.07}, "share_of_the_defect's_time_in_r²SCAN": {"100 °C": "0%", "400 °C": "0%"}}], "lowest_way_across_in_r²SCAN": {"steps": 15, "sites": "O 138 (InZn3), O 75 (In2Zn), O 136 (Zn4), O 153 (InZn2), O 135 (In4), O 138 (InZn3)"}, "limiting_steps": [{"step": "O moves into the vacancy, with the top in another O's lesser move, which is the one given", "top": "a saddle", "sites": ["Zn4", "InZn2"], "O_moves_Å": 0.79, "film's_change": {"furthest_move": "O by 1.77 Å", "move_over_0.5_Å": "4 O and 5 Zn", "bonds_broken": "3 In–O and 8 Zn–O", "bonds_made": "1 In–O and 5 Zn–O"}, "moving_O's_metals": "Zn at 1.91 Å (4 O), Zn at 1.91 Å (4 O), In at 2.17 Å (6 O)", "atoms_within_3.5_Å_of_the_moving_O_xyz": "O 0.00 0.00 0.00; Zn 1.89 0.03 0.23; Zn -1.34 -0.36 1.32; In -0.01 0.77 -2.03; Zn 0.26 1.97 1.64; O 1.87 1.56 -1.26; O -0.40 0.68 2.74; O -2.01 0.06 -2.29; O -1.01 2.63 -1.33; O 2.52 -1.80 -0.38; O -2.96 0.70 0.73; O 1.38 -0.65 -2.93; Zn -1.75 -1.81 -2.18", "imaginary_wavenumber_cm⁻¹": 90, "over_the_lowest_site_eV": {"r²SCAN": 1.02, "HSE06": 1.1, "DD-PBE0": 1.1, "HISS": 1.2, "HSE06, relaxed": 1.08}, "prefactor_from_r²SCAN's_lowest_site_THz": {"100 °C": 22.0, "200 °C": 21.0, "300 °C": 21.0, "400 °C": 21.0}, "share_of_the_network's_resistance_in_r²SCAN": {"100 °C": "52%", "400 °C": "34%"}}, {"step": "one O shifts, by under 1.5 Å", "top": "a saddle", "sites": ["In2Zn", "InZn3"], "O_moves_Å": 1.05, "film's_change": {"furthest_move": "O by 1.05 Å", "move_over_0.5_Å": "1 O", "bonds_broken": "1 Zn–O"}, "moving_O's_metals": "Zn at 1.89 Å (4 O), Zn at 1.94 Å (4 O), In at 2.05 Å (5 O)", "atoms_within_3.5_Å_of_the_moving_O_xyz": "O 0.00 0.00 0.00; Zn -1.77 0.57 0.33; Zn 0.84 -1.62 0.64; In 1.21 0.39 -1.61; Zn -1.60 -1.68 -1.43; O 2.15 -1.41 -0.99; O -0.76 -2.77 0.63; O -1.62 1.35 2.17; O -1.93 2.42 -0.41; O -3.06 -0.62 -0.53; Zn -0.64 3.04 0.85; O 2.84 1.49 -0.92; Zn 0.05 1.23 3.11; O 0.34 1.95 -2.72; O -1.13 -0.64 -3.21", "imaginary_wavenumber_cm⁻¹": 101, "over_the_lowest_site_eV": {"r²SCAN": 0.96, "HSE06": 0.91, "DD-PBE0": 0.92, "HISS": 0.89, "HSE06, relaxed": 0.89}, "prefactor_from_r²SCAN's_lowest_site_THz": {"100 °C": 12.0, "200 °C": 14.0, "300 °C": 14.0, "400 °C": 15.0}, "share_of_the_network's_resistance_in_r²SCAN": {"100 °C": "12%", "400 °C": "18%"}}, {"step": "O moves into the vacancy", "top": "a saddle", "sites": ["In4", "InZn3"], "O_moves_Å": 1.64, "film's_change": {"furthest_move": "O by 1.64 Å", "move_over_0.5_Å": "3 O and 1 Zn", "bonds_broken": "1 In–O and 3 Zn–O", "bonds_made": "3 In–O and 2 Zn–O"}, "moving_O's_metals": "Zn at 1.96 Å (4 O), In at 2.17 Å (6 O)", "atoms_within_3.5_Å_of_the_moving_O_xyz": "O 0.00 0.00 0.00; Zn -0.97 -1.28 1.12; In 1.97 0.71 0.56; Zn -0.65 1.00 2.44; Zn 1.26 1.16 -2.20; In -1.75 0.81 -2.14; In -0.20 -2.36 -1.65; O 1.46 2.51 -0.52; O 2.64 -0.04 -1.43; Zn -0.53 2.98 -0.11; O -2.36 -0.02 1.90; O -1.84 -2.43 -0.26; O 1.44 0.98 2.65; O -0.95 -0.89 -2.94; O -2.28 2.24 -0.66; O 1.20 -3.05 -0.32; O 2.92 -1.08 1.22; Zn -3.31 0.85 0.44; O 0.08 -2.13 2.73; O -0.98 2.83 1.79", "imaginary_wavenumber_cm⁻¹": 108, "over_the_lowest_site_eV": {"r²SCAN": 1.04, "HSE06": 1.19, "DD-PBE0": 1.2, "HISS": 1.37, "HSE06, relaxed": 1.19}, "prefactor_from_r²SCAN's_lowest_site_THz": {"100 °C": 160.0, "200 °C": 130.0, "300 °C": 120.0, "400 °C": 120.0}, "share_of_the_network's_resistance_in_r²SCAN": {"100 °C": "10%", "400 °C": "5%"}, "sets_the_barrier_in": ["r²SCAN", "HSE06", "DD-PBE0", "HSE06, relaxed"]}, {"step": "O moves into the vacancy", "top": "a saddle", "sites": ["Zn3", "Zn4"], "O_moves_Å": 2.25, "film's_change": {"furthest_move": "O by 2.25 Å", "move_over_0.5_Å": "5 O and 1 Zn", "bonds_broken": "3 In–O and 2 Zn–O", "bonds_made": "4 Zn–O"}, "moving_O's_metals": "Zn at 1.90 Å (4 O), Zn at 1.90 Å (4 O), Zn at 2.04 Å (4 O)", "atoms_within_3.5_Å_of_the_moving_O_xyz": "O 0.00 0.00 0.00; Zn -0.16 -1.33 1.34; Zn 1.67 0.21 -0.88; Zn -1.67 1.11 0.38; O -2.21 -0.69 1.17; O 1.09 1.84 -1.77; Zn -0.60 1.14 -2.53; Zn 0.55 -1.95 -2.07; O -2.23 1.50 -1.52; O 3.12 0.10 0.39; Zn 1.08 3.09 -0.30; O -0.66 -3.19 0.57; In -2.51 -2.20 -0.20; O 0.07 -0.60 -3.29; Zn 2.58 0.46 2.15; O 2.47 -1.29 -1.99", "imaginary_wavenumber_cm⁻¹": 105, "over_the_lowest_site_eV": {"r²SCAN": 1.31, "HSE06": 1.32, "DD-PBE0": 1.32, "HISS": 1.3, "HSE06, relaxed": 1.28}, "prefactor_from_r²SCAN's_lowest_site_THz": {"100 °C": 2.3, "200 °C": 2.7, "300 °C": 3.0, "400 °C": 3.2}, "share_of_the_network's_resistance_in_r²SCAN": {"100 °C": "0%", "400 °C": "0%"}, "sets_the_barrier_in": ["HISS"]}], "long-range_barrier_eV": {"r²SCAN": 1.04, "HSE06": 1.19, "DD-PBE0": 1.2, "HISS": 1.3, "HSE06, relaxed": 1.19}, "its_range_across_methods": {"eV": 0.26, "percent_of_their_mean": 22}, "that_barrier_plus_the_lowest_site's_formation_energy_eV": {"r²SCAN": 2.59, "HSE06": 2.87, "DD-PBE0": 3.48, "HISS": 4.02, "HSE06, relaxed": 2.94}, "plainly_relaxed_vacancies_over_the_lowest_site_in_r²SCAN_eV": {"least": 0.26, "median": 1.31}, "level_(+2/0)_between_the_lowest_forms,_from_the_conduction_edge_eV": {"r²SCAN": 0.52, "HSE06": 0.33, "DD-PBE0": 0.03, "HISS": 0.0, "HSE06, relaxed": 0.3}, "diffusivity": {"100 °C": {"log10_of_D_in_cm²/s": {"r²SCAN": -15.4, "HSE06": -16.4, "DD-PBE0": -16.4, "HISS": -18.4, "HSE06, relaxed": -16.3}, "range_in_decades": 3.0, "log10_of_D_at_the_edge": {"r²SCAN": -15.4, "HSE06": -16.4, "DD-PBE0": -16.5, "HISS": -18.4, "HSE06, relaxed": -16.3}}, "200 °C": {"log10_of_D_in_cm²/s": {"r²SCAN": -12.6, "HSE06": -13.2, "DD-PBE0": -13.3, "HISS": -14.7, "HSE06, relaxed": -13.1}, "range_in_decades": 2.0, "log10_of_D_at_the_edge": "the same"}, "300 °C": {"log10_of_D_in_cm²/s": {"r²SCAN": -10.8, "HSE06": -11.2, "HSE06, relaxed": -11.2}, "range_in_decades": 1.4, "log10_of_D_at_the_edge": "the same"}, "400 °C": {"log10_of_D_in_cm²/s": {"r²SCAN": -9.6, "HSE06": -9.9, "DD-PBE0": -9.9, "HISS": -10.6, "HSE06, relaxed": -9.8}, "range_in_decades": 1.0, "log10_of_D_at_the_edge": "the same"}}, "Arrhenius_fit_of_D": {"activation_energy_eV": {"r²SCAN": 0.96, "HSE06": 1.08, "DD-PBE0": 1.09, "HISS": 1.29, "HSE06, relaxed": 1.08}, "log10_of_D0_in_cm²/s": {"r²SCAN": -2.4, "HSE06": -1.7, "DD-PBE0": -1.7, "HISS": -0.9, "HSE06, relaxed": -1.7}}, "notes": ["The defect was undone at 34 minima of charge +2, and gains of up to 0.30 eV were added back at 20 of all 474. Without that, r²SCAN's barrier in the search would be 1.35 eV and not 1.05.", "At 1 of the converged sites and tops the run in relaxed HSE06 failed or moved away, so the HSE06 single point stands in, plus the others' mean change on relaxing."], "run_times": ["rough r²SCAN relaxations of a search, in our DFT code, 148 runs (162 atoms): 8 to 39 s each on one H200.", "rough r²SCAN searches for saddles, from guesses or nudged elastic bands, with their descents, in our DFT code, 8 runs (161 atoms): 31 to 119 s each on one H100.", "rough r²SCAN searches for saddles, from guesses or nudged elastic bands, with their descents, in our DFT code, 202 runs (161 atoms): 25 to 163 s each on one H200.", "rough r²SCAN relaxations of a search, in our DFT code, 7 runs (162 atoms): 12 to 28 s each on one H100.", "rough r²SCAN nudged elastic bands with twice the images, and their saddles and descents, in our DFT code, 4 runs (161 atoms): 46 to 81 s each on one H200.", "rough r²SCAN nudged elastic bands with twice the images, and their saddles and descents, in our DFT code (161 atoms): 69 s on one H100.", "r²SCAN relaxation and single point, in our DFT code, 9 runs (161 atoms): 12 to 18 s each on one H200.", "single points in HSE06, DD-PBE0, HISS, with the search for lower states, in our DFT code, 17 runs (161 atoms): 35 to 75 s each on one H200.", "HSE06 relaxation and single point, in our DFT code, 9 runs (161 atoms): 19 to 26 s each on one H200.", "the whole cell's rough r²SCAN force constants, by finite differences, in our DFT code, 13 runs (161 atoms): 112 to 159 s each on one H200.", "r²SCAN saddle search and single point, in our DFT code, 8 runs (161 atoms): 14 to 19 s each on one H200.", "HSE06 saddle search and single point, in our DFT code, 7 runs (161 atoms): 27 to 38 s each on one H200.", "the whole cell's rough r²SCAN force constants, by finite differences, in our DFT code, 8 runs (161 atoms): 124 to 166 s each on one H100.", "the molecule O₂ in each method, in our DFT code (2 atoms): 44 s on one H200.", "r²SCAN saddle search and single point, in our DFT code, 7 runs (161 atoms): 173 to 420 s each on 8 vCPUs (AMD EPYC, AMD EPYC 9755, Intel Xeon).", "single points in HSE06, DD-PBE0, HISS, with the search for lower states, in our DFT code, 7 runs (161 atoms): 40 to 64 s each on one H100.", "HSE06 saddle search and single point, in our DFT code, 7 runs (161 atoms): 30 to 45 s each on one H100."]}